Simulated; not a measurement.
{"material": "Pnma GeS(100) on Fm-3m Li₂O(111)", "family": "junctions of semiconductors and insulators", "design": {"substrate": "Li2O", "film": "GeS", "fit": 1}, "method": "One abrupt interface between two stoichiometric slabs in vacuum, at 0 K, with the film strained to the substrate. Indices are on the axes of each space group's standard setting. Each crystal was relaxed beforehand in r²SCAN+rVV10 in VASP. The learned potential PET-MAD ranked its faces and endings, and with D3 chose the arrangement, and but for magnetic metals and some other magnets set the film's thinning and inner displacements and each slab's far face, which DFT holds as they are. r²SCAN+rVV10 in our DFT code (PAW, 480 eV, dipole correction) relaxed up to 6 Å on each side of the interface, and the same atoms of each slab alone, for up to three pairs of endings. The values are those of the pair with the highest work of separation less the cost of its two cuts, which is the potential's less what the bare slabs gain in DFT. Band edges are those of the unstrained bulk crystals in HSE06, plus any spin–orbit shift from r²SCAN in VASP, lined up by the atoms' potentials in each slab's middle, and followed to the interface along any field there.", "check_against_measurements": {"summary": "The valence offsets were compared with published measurements on 103 pairs, whatever face was measured, and the conduction offsets on 40, many of them derived from measured gaps. They were 0.91 and 0.93 eV off (root mean square). Half of the valence offsets were within 0.38 eV, but 19 missed by over 1 eV, and the worst by 3.9 eV. Sorted afterwards, those with a face that is said to be made neutral by a partly filled plane, or with a warning of a field, did no better than predicting no change, and those with a gap of over 6 eV were about 1.2 eV off. The work and the dipole are unchecked. About a fifth of the library was added after this comparison: most of its magnets, ordered alloys and semimetals, every crystal of over 24 atoms, and those with Pr, Nd or a noble gas.", "properties": {"valence offset": {"bar": "missed, with a mean error in a change of 0.92 eV, against a bar of 0.35 and 1.76 for predicting no change", "least_change_taken_as_resolved": "0.95 eV"}, "conduction offset": {"bar": "missed, with a mean error in a change of 0.70 eV, against a bar of 0.35 and 1.42 for predicting no change", "least_change_taken_as_resolved": "0.95 eV"}}}, "known_limit": "Our DFT code often warns that a k-mesh, which is shifted off Γ, lacks the crystal's symmetry. For 107 bulk crystals with that warning, the HSE06 gaps were within 0.1 eV of VASP's. Its effect on the slabs is untested.", "warnings": ["Nothing tests how far the two crystals would react in time, or whether this interface could be grown. Other faces, endings or oxygen contents can give very different values."], "substrate": {"formula": "Li2O", "space_group": "Fm-3m", "lattice_lengths_A": [4.565, 4.565, 4.565], "face": "(111)", "cells_in_the_ending": 1, "outer_planes_before_relaxing": "Li, O at 0.7 Å, Li at 1.3 Å, Li at 2.6 Å", "on_the_relaxed_bare_face": "each element's outermost atom lies at a depth of 0.0 Å for Li and 0.6 Å for O", "hse06_gap_eV": 6.67, "r2scan_rvv10_gap_without_spin_orbit_coupling_eV": 5.72, "spin_orbit_coupling_included": false, "bare_ionisation_energy_eV": 4.97, "bare_electron_affinity_eV": -1.69}, "film": {"formula": "GeS", "space_group": "Pnma", "lattice_lengths_A": [10.519, 3.602, 4.409], "face": "(100)", "cells_in_the_ending": 1, "outer_planes_before_relaxing": "GeS, GeS at 2.5 Å", "on_the_relaxed_bare_face": "each element's outermost atom lies at a depth of 0.0 Å for Ge and 0.3 Å for S", "note": "The lattice lengths are the unstrained crystal's, and the bare levels the strained film's.", "hse06_gap_eV": 1.69, "r2scan_rvv10_gap_without_spin_orbit_coupling_eV": 1.3, "spin_orbit_coupling_included": true, "bare_ionisation_energy_eV": 5.12, "bare_electron_affinity_eV": 3.43}, "fit": "4 cells of GeS(100) on 7 of Li₂O(111), with [02-1] along [2-31], in 63.2 Å² and 227 atoms; the film is strained by +2.7% and −3.2% in the plane and +0.2% along its normal", "values": {"valence_offset_eV": 0.43, "conduction_offset_eV": -4.55, "work_of_separation_J_per_m2": 0.4, "shortest_distance_across_A": 2.7, "interface_dipole_eV": 0.57, "alignment": "straddling (type I), with the lower conduction edge in GeS and the higher valence edge in GeS"}, "standard_errors": {}, "definitions": {"valence_offset_eV": "The film's valence edge less the substrate's.", "conduction_offset_eV": "The film's conduction edge less the substrate's.", "work_of_separation_J_per_m2": "The energy to part the interface into two relaxed slabs, with the film still strained.", "shortest_distance_across_A": "The shortest distance between an atom of the substrate and one of the film.", "interface_dipole_eV": "How far joining raises the film's levels against the substrate's, from where a common vacuum level puts them."}, "search": ["the learned potential PET-MAD, with D3's dispersion, relaxed 32 placings, and has a work of separation of 0.58 J/m² for this one", "Li₂O ends, before relaxing and in one cell of its face, in Li, O at 0.7 Å, Li at 1.3 Å, Li at 2.6 Å", "GeS ends, before relaxing and in one cell of its face, in GeS, GeS at 2.5 Å"], "other_endings": [], "bonding": "shortest distance across 2.70 Å (Ge–Li, the film's atom first); contacts within 1.17 times their covalent radii and 0.7 Å of both atoms' shortest: Ge–Li 4.8 per nm² at 2.70–2.87 Å", "structure": {"cell_A": [[-1.614, 8.386, 0.0], [-6.455, -5.591, 0.0], [0.0, 0.0, 57.6]], "symbols": "Li O Li Li O Li Li O Li Li O Li Li O Li Li O Li Li O Li Li O Li Li O Li Li O Li Li O Li Li O Li Li O Li Li O Li Li O Li Li O Li Li O Li Li O Li Li O Li Li O Li Li O Li Li O Li Li O Li Li O Li Li O Li Li O Li Li O Li Li O Li Li O Li Li O Li Li O Li Li O Li Li O Li Li O Li Li O Li Li O Li Li O Li Li O Li Li O Li Li O Li Li O Li Li O Li Li O Li Li O Li Li O Li Li O Li Li O Li Li O Li Li O Li Ge S S Ge Ge S S Ge Ge S S Ge Ge S S Ge Ge S S Ge Ge S S Ge Ge S S Ge Ge S S Ge Ge S S Ge Ge S S Ge Ge S S Ge Ge S S Ge Ge S S Ge Ge S S Ge Ge S S Ge Ge S S Ge Ge S S Ge Ge S S Ge Ge S S Ge Ge S S Ge", "substrate_atoms": 147, "positions_from_the_learned_potential_A": [[-4.84, -0.93, 7.13], [-6.45, -0.0, 7.76], [-3.22, -1.86, 8.42], [-6.46, -0.0, 9.73], [-3.22, -1.86, 10.39], [-4.84, -0.93, 11.03], [-3.23, -1.86, 12.34], [-4.84, -0.93, 13.0], [-6.46, 0.0, 13.66], [-4.84, -0.93, 14.98], [-6.46, 0.0, 15.63], [-3.23, -1.86, 16.29], [-6.46, 0.0, 17.61], [-3.23, -1.86, 18.27], [-4.84, -0.93, 18.93], [-3.23, -1.86, 20.24], [-4.84, -0.93, 20.88], [-6.46, -0.01, 21.53], [-4.83, -0.94, 22.86], [-4.84, -2.81, 23.5], [-3.24, -1.86, 24.18], [-6.45, 1.86, 7.13], [-8.07, 2.79, 7.76], [-4.84, 0.93, 8.42], [-1.61, 8.38, 9.73], [-4.84, 0.93, 10.39], [-6.45, 1.86, 11.03], [-4.84, 0.93, 12.34], [-6.46, 1.86, 13.0], [-8.07, 2.8, 13.66], [-6.46, 1.86, 14.98], [-8.07, 2.8, 15.63], [-4.84, 0.93, 16.29], [-8.07, 2.8, 17.61], [-4.84, 0.93, 18.27], [-6.46, 1.86, 18.93], [-4.84, 0.93, 20.24], [-6.45, 1.86, 20.87], [-0.01, -0.0, 21.53], [-6.46, 1.85, 22.84], [-6.46, -0.01, 23.48], [-4.87, 0.9, 24.12], [-3.23, 1.86, 7.13], [-4.84, 2.79, 7.76], [-1.61, 0.93, 8.42], [-4.84, 2.79, 9.73], [-1.61, 0.93, 10.39], [-3.23, 1.86, 11.03], [-1.61, 0.93, 12.34], [-3.23, 1.86, 13.0], [-4.84, 2.8, 13.66], [-3.23, 1.86, 14.98], [-4.84, 2.8, 15.63], [-1.61, 0.93, 16.29], [-4.84, 2.8, 17.61], [-1.61, 0.93, 18.27], [-3.23, 1.86, 18.93], [-1.62, 0.94, 20.24], [-3.23, 1.87, 20.87], [-4.84, 2.8, 21.55], [-3.23, 1.88, 22.88], [-3.23, 0.01, 23.5], [-1.61, 0.98, 24.17], [-4.84, 4.66, 7.13], [-4.84, -2.8, 7.76], [-3.22, 3.73, 8.42], [-4.84, -2.8, 9.73], [-3.22, 3.73, 10.39], [-4.84, 4.66, 11.03], [-3.23, 3.73, 12.34], [-4.84, 4.66, 13.0], [-4.84, -2.8, 13.66], [-4.84, 4.66, 14.98], [-4.84, -2.8, 15.63], [-3.23, 3.73, 16.29], [-4.84, -2.8, 17.61], [-3.23, 3.73, 18.27], [-4.84, 4.66, 18.93], [-3.23, 3.73, 20.24], [-4.84, 4.66, 20.88], [-4.84, -2.81, 21.54], [-4.83, 4.66, 22.88], [-4.84, 2.79, 23.5], [-3.21, 3.76, 24.19], [-6.45, -3.73, 7.13], [-1.61, 2.79, 7.76], [-6.45, 3.73, 8.42], [-1.61, 2.79, 9.73], [-6.45, 3.73, 10.39], [-6.45, -3.73, 11.03], [-6.46, 3.73, 12.34], [-6.46, -3.73, 13.0], [-1.61, 2.8, 13.66], [-6.46, -3.73, 14.98], [-1.61, 2.8, 15.63], [-6.46, 3.73, 16.29], [-1.61, 2.8, 17.61], [-6.46, 3.73, 18.27], [-6.46, -3.73, 18.93], [-6.45, 3.72, 20.24], [-6.45, -3.73, 20.87], [-1.62, 2.8, 21.54], [-6.47, -3.73, 22.85], [-0.01, 0.0, 23.47], [-6.48, 3.68, 24.09], [-1.61, 4.66, 7.13], [-3.23, 5.59, 7.76], [-6.45, -1.86, 8.42], [-3.23, 5.59, 9.73], [-6.45, -1.86, 10.39], [-1.61, 4.66, 11.03], [-6.46, -1.86, 12.34], [-1.61, 4.66, 13.0], [-3.23, 5.59, 13.66], [-1.61, 4.66, 14.98], [-3.23, 5.59, 15.63], [-6.46, -1.86, 16.29], [-3.23, 5.59, 17.61], [-6.46, -1.86, 18.27], [-1.61, 4.66, 18.93], [-6.45, -1.87, 20.24], [-1.61, 4.66, 20.87], [-3.23, 5.6, 21.55], [-1.62, 4.66, 22.86], [-1.61, 2.81, 23.47], [-6.45, -1.87, 24.1], [-1.61, -0.93, 7.13], [-3.23, -0.0, 7.76], [-1.61, 6.52, 8.42], [-3.23, -0.0, 9.73], [-1.61, 6.52, 10.39], [-1.61, -0.93, 11.03], [-1.61, 6.52, 12.34], [-1.61, -0.93, 13.0], [-3.23, -0.0, 13.66], [-1.61, -0.93, 14.98], [-3.23, -0.0, 15.63], [-1.61, 6.52, 16.29], [-3.23, -0.0, 17.61], [-1.61, 6.52, 18.27], [-1.61, -0.93, 18.93], [-1.62, 6.52, 20.24], [-1.62, -0.93, 20.87], [-3.23, 0.01, 21.55], [-1.62, -0.92, 22.88], [-3.22, 5.61, 23.5], [-1.6, 6.55, 24.14], [-7.24, 1.81, 50.47], [-5.62, -4.14, 50.18], [-7.63, 1.46, 48.13], [-1.98, -0.98, 47.84], [-6.32, 2.6, 45.11], [-0.66, 0.16, 44.82], [-2.68, 5.76, 42.74], [-1.08, -0.2, 42.46], [-7.16, 1.92, 39.84], [-5.56, -4.04, 39.55], [-7.58, 1.55, 37.47], [-1.91, -0.88, 37.19], [-6.32, 2.6, 34.57], [-0.66, 0.16, 34.28], [-2.68, 5.76, 32.2], [-1.08, -0.2, 31.92], [-7.22, 1.82, 29.19], [-5.6, -4.12, 28.93], [-7.65, 1.45, 26.8], [-2.0, -0.99, 26.59], [-4.01, 4.6, 50.47], [-2.4, -1.34, 50.18], [-4.4, 4.25, 48.13], [-5.2, -3.77, 47.84], [-3.1, 5.39, 45.11], [-3.89, -2.63, 44.82], [-5.91, 2.96, 42.74], [-4.3, -2.99, 42.46], [-3.93, 4.71, 39.84], [-2.33, -1.25, 39.55], [-4.35, 4.35, 37.47], [-5.14, -3.68, 37.19], [-3.1, 5.39, 34.57], [-3.89, -2.63, 34.28], [-5.91, 2.96, 32.2], [-4.3, -2.99, 31.92], [-3.99, 4.61, 29.18], [-2.39, -1.34, 28.93], [-4.39, 4.24, 26.8], [-5.22, -3.75, 26.58], [-4.81, -0.99, 50.47], [-4.82, 1.45, 50.18], [-5.21, -1.34, 48.13], [-1.17, 4.61, 47.84], [-3.9, -0.2, 45.11], [-6.31, 0.16, 44.82], [-6.71, -2.63, 42.74], [-6.73, -0.2, 42.46], [-4.74, -0.88, 39.84], [-4.75, 1.55, 39.55], [-5.16, -1.24, 37.47], [-1.11, 4.71, 37.19], [-3.9, -0.2, 34.57], [-6.31, 0.16, 34.28], [-6.71, -2.63, 32.2], [-6.73, -0.2, 31.92], [-4.81, -0.98, 29.18], [-4.81, 1.46, 28.94], [-5.21, -1.34, 26.79], [-1.2, 4.62, 26.57], [-1.59, 1.81, 50.47], [-1.59, 4.25, 50.18], [-1.98, 1.46, 48.13], [-4.4, 1.82, 47.84], [-0.67, 2.6, 45.11], [-3.08, 2.96, 44.82], [-3.48, 0.17, 42.74], [-3.5, 2.6, 42.46], [-1.51, 1.92, 39.84], [-1.52, 4.34, 39.55], [-1.93, 1.55, 37.47], [-4.34, 1.92, 37.19], [-0.67, 2.6, 34.57], [-3.08, 2.96, 34.28], [-3.48, 0.17, 32.2], [-3.5, 2.6, 31.92], [-1.56, 1.81, 29.19], [-1.57, 4.26, 28.92], [-1.98, 1.44, 26.81], [-4.41, 1.82, 26.6]], "relaxed_positions_A": [[-4.84, -0.93, 7.13], [-6.45, -0.0, 7.76], [-3.22, -1.86, 8.42], [-6.46, -0.0, 9.73], [-3.22, -1.86, 10.39], [-4.84, -0.93, 11.03], [-3.23, -1.86, 12.34], [-4.84, -0.93, 13.0], [-6.46, 0.0, 13.66], [-4.84, -0.93, 14.98], [-6.46, 0.0, 15.63], [-3.23, -1.86, 16.29], [-6.46, 0.0, 17.61], [-3.23, -1.86, 18.27], [-4.84, -0.93, 18.93], [-3.23, -1.86, 20.24], [-4.84, -0.94, 20.9], [-6.46, -0.01, 21.55], [-4.83, -0.94, 22.87], [-4.84, -2.81, 23.54], [-3.23, -1.86, 24.21], [-6.45, 1.86, 7.13], [-8.07, 2.79, 7.76], [-4.84, 0.93, 8.42], [-1.61, 8.38, 9.73], [-4.84, 0.93, 10.39], [-6.45, 1.86, 11.03], [-4.84, 0.93, 12.34], [-6.46, 1.86, 13.0], [-8.07, 2.8, 13.66], [-6.46, 1.86, 14.98], [-8.07, 2.8, 15.63], [-4.84, 0.93, 16.29], [-8.07, 2.8, 17.61], [-4.84, 0.93, 18.27], [-6.46, 1.86, 18.93], [-4.84, 0.93, 20.24], [-6.45, 1.86, 20.89], [-0.01, -0.0, 21.54], [-6.46, 1.85, 22.85], [-6.46, -0.01, 23.52], [-4.86, 0.9, 24.16], [-3.23, 1.86, 7.13], [-4.84, 2.79, 7.76], [-1.61, 0.93, 8.42], [-4.84, 2.79, 9.73], [-1.61, 0.93, 10.39], [-3.23, 1.86, 11.03], [-1.61, 0.93, 12.34], [-3.23, 1.86, 13.0], [-4.84, 2.8, 13.66], [-3.23, 1.86, 14.98], [-4.84, 2.8, 15.63], [-1.61, 0.93, 16.29], [-4.84, 2.8, 17.61], [-1.61, 0.93, 18.27], [-3.23, 1.86, 18.93], [-1.62, 0.93, 20.24], [-3.23, 1.87, 20.9], [-4.84, 2.8, 21.55], [-3.23, 1.88, 22.89], [-3.23, 0.01, 23.54], [-1.6, 0.97, 24.19], [-4.84, 4.66, 7.13], [-4.84, -2.8, 7.76], [-3.22, 3.73, 8.42], [-4.84, -2.8, 9.73], [-3.22, 3.73, 10.39], [-4.84, 4.66, 11.03], [-3.23, 3.73, 12.34], [-4.84, 4.66, 13.0], [-4.84, -2.8, 13.66], [-4.84, 4.66, 14.98], [-4.84, -2.8, 15.63], [-3.23, 3.73, 16.29], [-4.84, -2.8, 17.61], [-3.23, 3.73, 18.27], [-4.84, 4.66, 18.93], [-3.23, 3.73, 20.24], [-4.84, 4.66, 20.9], [-4.84, -2.8, 21.55], [-4.83, 4.66, 22.89], [-4.84, 2.79, 23.54], [-3.21, 3.76, 24.22], [-6.45, -3.73, 7.13], [-1.61, 2.79, 7.76], [-6.45, 3.73, 8.42], [-1.61, 2.79, 9.73], [-6.45, 3.73, 10.39], [-6.45, -3.73, 11.03], [-6.46, 3.73, 12.34], [-6.46, -3.73, 13.0], [-1.61, 2.8, 13.66], [-6.46, -3.73, 14.98], [-1.61, 2.8, 15.63], [-6.46, 3.73, 16.29], [-1.61, 2.8, 17.61], [-6.46, 3.73, 18.27], [-6.46, -3.73, 18.93], [-6.45, 3.72, 20.24], [-6.45, -3.73, 20.89], [-1.62, 2.8, 21.55], [-6.47, -3.73, 22.86], [-0.01, 0.0, 23.5], [-6.48, 3.69, 24.12], [-1.61, 4.66, 7.13], [-3.23, 5.59, 7.76], [-6.45, -1.86, 8.42], [-3.23, 5.59, 9.73], [-6.45, -1.86, 10.39], [-1.61, 4.66, 11.03], [-6.46, -1.86, 12.34], [-1.61, 4.66, 13.0], [-3.23, 5.59, 13.66], [-1.61, 4.66, 14.98], [-3.23, 5.59, 15.63], [-6.46, -1.86, 16.29], [-3.23, 5.59, 17.61], [-6.46, -1.86, 18.27], [-1.61, 4.66, 18.93], [-6.46, -1.87, 20.24], [-1.62, 4.66, 20.89], [-3.23, 5.6, 21.56], [-1.62, 4.66, 22.87], [-1.61, 2.81, 23.51], [-6.45, -1.87, 24.13], [-1.61, -0.93, 7.13], [-3.23, -0.0, 7.76], [-1.61, 6.52, 8.42], [-3.23, -0.0, 9.73], [-1.61, 6.52, 10.39], [-1.61, -0.93, 11.03], [-1.61, 6.52, 12.34], [-1.61, -0.93, 13.0], [-3.23, 0.0, 13.66], [-1.61, -0.93, 14.98], [-3.23, 0.0, 15.63], [-1.61, 6.52, 16.29], [-3.23, 0.0, 17.61], [-1.61, 6.52, 18.27], [-1.61, -0.93, 18.93], [-1.62, 6.52, 20.24], [-1.62, -0.93, 20.89], [-3.23, 0.01, 21.56], [-1.62, -0.92, 22.88], [-3.22, 5.6, 23.53], [-1.6, 6.55, 24.16], [-7.29, 1.76, 50.45], [-5.68, -4.18, 50.16], [-7.69, 1.42, 48.11], [-2.03, -1.02, 47.83], [-6.38, 2.55, 45.09], [-0.71, 0.12, 44.81], [-2.73, 5.71, 42.73], [-1.13, -0.24, 42.44], [-7.21, 1.87, 39.82], [-5.61, -4.08, 39.54], [-7.63, 1.51, 37.45], [-1.97, -0.92, 37.17], [-6.38, 2.55, 34.55], [-0.71, 0.12, 34.27], [-2.73, 5.71, 32.19], [-1.13, -0.24, 31.9], [-7.21, 1.83, 29.26], [-5.6, -4.12, 28.99], [-7.64, 1.46, 26.89], [-1.99, -0.98, 26.65], [-4.06, 4.56, 50.45], [-2.45, -1.39, 50.16], [-4.46, 4.21, 48.11], [-5.26, -3.82, 47.83], [-3.15, 5.35, 45.09], [-3.94, -2.67, 44.81], [-5.96, 2.92, 42.73], [-4.36, -3.04, 42.44], [-3.98, 4.67, 39.82], [-2.38, -1.29, 39.54], [-4.4, 4.3, 37.45], [-5.2, -3.72, 37.17], [-3.15, 5.35, 34.55], [-3.94, -2.67, 34.27], [-5.96, 2.92, 32.19], [-4.36, -3.04, 31.9], [-3.98, 4.61, 29.24], [-2.39, -1.34, 29.0], [-4.4, 4.25, 26.87], [-5.22, -3.73, 26.63], [-4.87, -1.03, 50.45], [-4.87, 1.41, 50.16], [-5.27, -1.38, 48.11], [-1.22, 4.57, 47.83], [-3.96, -0.24, 45.09], [-6.36, 0.12, 44.81], [-6.77, -2.67, 42.73], [-6.78, -0.24, 42.44], [-4.79, -0.92, 39.82], [-4.8, 1.51, 39.54], [-5.21, -1.29, 37.45], [-1.16, 4.67, 37.17], [-3.96, -0.24, 34.55], [-6.36, 0.12, 34.27], [-6.77, -2.67, 32.19], [-6.78, -0.24, 31.9], [-4.8, -0.98, 29.25], [-4.81, 1.46, 29.0], [-5.21, -1.33, 26.87], [-1.19, 4.64, 26.63], [-1.64, 1.76, 50.45], [-1.64, 4.2, 50.16], [-2.04, 1.42, 48.11], [-4.45, 1.77, 47.83], [-0.73, 2.55, 45.09], [-3.13, 2.92, 44.81], [-3.54, 0.12, 42.73], [-3.55, 2.56, 42.44], [-1.56, 1.87, 39.82], [-1.58, 4.3, 39.54], [-1.98, 1.51, 37.45], [-4.39, 1.87, 37.17], [-0.73, 2.55, 34.55], [-3.13, 2.92, 34.27], [-3.54, 0.12, 32.19], [-3.55, 2.56, 31.9], [-1.55, 1.83, 29.25], [-1.57, 4.25, 28.98], [-1.99, 1.45, 26.89], [-4.42, 1.83, 26.66]], "largest_force_eV_per_A": 0.039}, "run_times": ["structure search with the learned potential PET-MAD and D3 (227 atoms): 594 s on 16 vCPUs (AMD EPYC).", "r²SCAN+rVV10 potentials and edges of a bulk crystal in our DFT code, 2 runs (3 to 8 atoms): 4 to 6 s each on 16 vCPUs (AMD EPYC, Intel Xeon).", "HSE06 band edges of a bulk crystal in our DFT code, 2 runs (3 to 8 atoms): 4 to 6 s each on 16 vCPUs (AMD EPYC).", "r²SCAN+rVV10 relaxation of a slab in our DFT code, 3 runs (80 to 227 atoms): 29 to 323 s each on 16 vCPUs (AMD EPYC, Intel Xeon).", "r²SCAN+rVV10 single point of a slab in our DFT code, 3 runs (80 to 227 atoms): 44 to 771 s each on 16 vCPUs (AMD EPYC, Intel Xeon)."]}